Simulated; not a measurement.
{"formula": "Y6Ru5Cu", "space_group": "Immm", "property": "plasma frequency and Fermi velocity", "method": {"name": "r²SCAN", "program": "The DFT code and BoltzTraP2 26.3.1", "known_error": "In our tests on 28 metals, its plasma frequencies missed the measured ones by 13% in the median and were mostly too high, most of all in the magnets Fe and FeSn, at 1.7 and 2.6 times the measured."}, "notes": ["BoltzTraP2 interpolated the bands from 2800 irreducible k-points. The sums over the Fermi surface are at 300 K, without spin–orbit coupling. The plasma frequency is Drude's, unscreened. All electrons are taken to have one mean free path λ, which isn't calculated. Correlations that make electrons heavier are left out."], "structure": {"cell": {"a": 4.821, "b": 6.818, "c": 14.387}, "sites": [["Y", "4g", 0, 0.2446, 0], ["Y", "8l", 0, 0.2532, 0.3312], ["Ru", "2b", 0, 0.5, 0.5], ["Ru", "4i", 0, 0, 0.1656], ["Ru", "4j", 0.5, 0, 0.3344], ["Cu", "2c", 0.5, 0.5, 0]], "relaxed_in": "r²SCAN", "starting_structure": "a guess, made by putting other elements into a known structure and scaling its cell"}, "values": {"plasma_frequency_eV": 4.83, "rms_fermi_velocity_1e5_m_per_s": 5.7, "resistivity_times_mean_free_path_1e-16_ohm_m2": 12.8, "lowest_plasma_frequency_eV": 4.78, "highest_plasma_frequency_eV": 4.9, "resistivity_times_mean_free_path_along_best_axis_1e-16_ohm_m2": 12.2, "resistivity_times_mean_free_path_along_worst_axis_1e-16_ohm_m2": 13.4}, "ground_state": {"method": "r²SCAN", "program": "dft", "energy_above_hull_meV_per_atom": 14, "magnetic_order": "none"}, "notes_on_the_results": {"notes": ["The plasma frequency is 4.90 eV along a, 4.79 along b and 4.78 along c, with a root mean square of 4.83. On their own k-mesh, these sums have 0.54 states per eV and atom at the Fermi level.", "The resistivity times λ is 12.2 × 10⁻¹⁶ Ω m² along a, 12.8 along c and 13.4 along b, with a harmonic mean of 12.8."]}, "run_times": {"this_property": ["r²SCAN single point with band energies, 11 runs (12 atoms, 192 k-points): from 13 s (bands at 65 k-points) to 64 s (bands at 980 k-points) on 16 vCPUs, summing to 7.0 min.", "BoltzTraP2, band interpolation and Boltzmann transport, 5 runs (12 atoms, 9 bands): from 4 s (65 irreducible k-points) to 55 s (2,800 irreducible k-points) on 4 vCPUs (AMD EPYC), summing to 80 s.", "Together these used 2.0 vCPU-hours."]}}